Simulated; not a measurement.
{"film": "amorphous In–Zn oxide (In:Zn = 1:1)", "defect": "one Cl in place of an O", "series": "Cl atoms in place of O in amorphous In–Zn oxide (In:Zn = 1:1), from site to site", "method": "Plane-wave PAW DFT in our DFT code, at the one k-point (¼, ¼, ¼) and at the film's own fixed lattice. r²SCAN found the structures, with the middle of a smooth cutoff at 330 eV in the searches and then at 540 eV. HSE06, DD-PBE0 and HISS are single points at those structures, at 510 eV. DD-PBE0 has 1/ε∞ = 0.248 of exact exchange, by the film's calculated ε∞, and HISS is a double range-separated hybrid. An even number of electrons was relaxed without spin, and then tested for a lower magnetic state in r²SCAN, but not in the hybrids. \"HSE06, relaxed\" is no single point, but has each structure converged again in HSE06. At each charge DFT relaxed starting structures about the site. Where a first round of those gave a form of the wanted sort, with an even number of electrons, a learned potential proposed more. The lowest form of that sort was taken, which needn't be the lowest in the cell. Where hops were searched, it then settled, step by step, into any lower minimum that it reaches with its charge kept, either over less than 0.2 eV or, if that minimum is no hop away, by a way no higher than its lowest hop. The film wasn't annealed about it. At +1 it's the ion Cl⁻ at the chosen O's site, or within 2.5 Å of it. At −1, r²SCAN searched for a form that traps two further electrons on metals, of which one lies within 4.2 Å of that site or of the ion. Where there is none, or the level (+1/−1) lies over the conduction edge, it's a shallow donor as far as this search shows, and any such trap is at most metastable. Its starts had the ion at or beside its site, so that form and level are for an ion that has had no time to diffuse away. Parting into a neutral vacancy and a distant ion is often lower, and is estimated apart, where both were calculated. That adds the vacancy's formation energy to that of the added ion that is its cell's lowest in r²SCAN, with no interaction or barrier. Charge 0 wasn't searched, since all three traps of one electron that we tested gave it to the band in a larger cell. A hop moves the defect by over 1.5 Å, or changes which anions are bonded to each other. It keeps its charge all the way, and in r²SCAN has a barrier back of at least 0.15 eV. Ways on which the charge leaves for a band weren't aimed at, and don't count. A move of under 2.5 Å counts only if the ion both loses a metal and gains one. Changing places with an O was hardly searched. A hop may only cross the void that it's in, and leaving that can take several times as much, so the lowest doesn't show how mobile it is. Its hops were aimed at places between the film's atoms. Most leave its own site vacant, though an O may move in. Those by way of a second vacancy, which may be far lower, weren't searched. A hop's barrier is r²SCAN's highest saddle over the start, with no zero-point energy or correction for images. Where it has several, those within 0.1 eV of that one were tested too, and some lower ones, as where its prefactor is large. Its rate adds the waiting time over any of them that lengthens the wait by a quarter or more in some method. An untested one may still be the slowest. A rate is along that one way, and counts no time in any minimum but the start. A hop's end may fall further. A single hop may be undone, so these aren't the activation energies of diffusion. Climbing-image nudged elastic bands (NEBs) ran towards the likeliest neighbouring minima. A saddle was sought at each hump, and any that converged was relaxed down both sides, until saddles, or NEBs with no hump, joined the two ends, or a few rounds had run. The lowest hops found are given, with each sort of end in turn. Rates are from harmonic transition-state theory with quantum modes and no thermal expansion, times Skodje and Truhlar's tunnelling factor for a parabolic barrier. A prefactor is one saddle's rate divided by exp(−barrier/kT), so it includes the zero-point energy, which the barrier leaves out. Every method's rate has r²SCAN's prefactor, in which any other mode within 15 cm⁻¹ of zero counts as 15. The modes are the whole cell's, at the lower cutoff. Structures and charges are r²SCAN's. A way that was still unjoined after a few rounds of NEBs was dropped, unless those put it under every joined hop, in which case more were run. In, Ga and Zn count as bonded to O, F or N within 2.65, 2.35 and 2.5 Å, and to Cl within 0.35 more. Two anions are bonded within 2.1 Å, or 2.3 with Cl. A metal's count of O leaves out an added O₂. Its bond to O is broken or made if it passes that length by 0.15 Å on both sides.", "film's_making": "The film is modelled by 7 cubic, periodic and stoichiometric cells of 162 atoms, with no surface and no hydrogen of their own. A learned potential cooled each from a melt, at 10 K/ps from 1,900 to 700 K, at no pressure. 5 more of this film's cells were dropped for beginning to crystallise. r²SCAN relaxed the cells to zero pressure, though a cube keeps a shear stress of about 1 GPa, and aged them: it put a vacancy (neutral, and +2) or a proton at each O, or a hydride beside each metal atom, relaxed, undid that and relaxed again, and kept any form that was over 0.04 eV lower with no O–O or metal–metal bond. A wider search can still find lower ones. A sputtered or ALD film isn't made so, and its structure may differ.", "known_errors": "At 14 sites of seven such defects in two compositions, r²SCAN's search was repeated with about twice the starts and paths. Two, of F and Cl in an O's place, found lower starts and hadn't ended. Of the others' 14 lowest barriers, eight stayed within 0.05 eV, and six fell, by 3 to 23%, so a lower hop is often missed. Converged again in cells four times as large, in r²SCAN at the lower cutoff, 13 barriers moved by 0.06 eV (root mean square; 4% of their mean), and one of them by about 20%. Another, which moves 26 atoms, didn't converge there. At the same structures, 94 r²SCAN barriers, none of them O₂'s, differed in VASP by 0.05 eV (root mean square; 4% of their mean), and the oxide ion's by 9%. Against the RPA at the same structures, 131 barriers of F, Cl, N₂ and the oxide ion differed by 8% in r²SCAN, 4% in HSE06, 5% in DD-PBE0 and 14% in HISS (root mean squares, over their mean of 1.3 eV). These defects' prefactors weren't tested, and nor was the harmonic approximation.", "lab_check": "We know of no measured barrier or rate that is surely this defect's, so these values are unchecked.", "cell": {"atoms": "In36 Zn36 O90", "side_Å": 12.78, "film's_density_g/cm³": 6.32}, "site": "cell 6, site 82 (In3), an O that was chosen at random, apart from its cell's others", "charges": [{"charge": "+1", "start": {"it_is": "a chloride ion", "its_anions": [{"atom": "Cl", "its_metals_(and_how_many_O_each_has)": "In at 2.54 Å (5 O), In at 2.56 Å (5 O), In at 2.72 Å (5 O)", "Bader_charge_e": -0.65}]}, "search": "54 relaxations at neighbouring places, 30 NEBs and 16 saddles, some of which may be the same", "hops": [{"hop": "Cl moves to another place", "its_move_Å": 4.0, "its_metals": {"kept": "none", "lost": "In3", "gained": "InZn3"}, "from_its_site_at_the_start_and_the_end_Å": [0.9, 3.3], "an_O_ends_within_1_Å_of_where_it_was": false, "saddles_on_the_way": 3, "film's_change": {"furthest_move": "Cl by 4.00 Å", "move_over_0.5_Å": "1 Cl, 2 O, 1 In and 1 Zn", "bonds_broken": "1 In–O and 1 Zn–O", "bonds_made": "1 In–O and 1 Zn–O"}, "saddle": {"its_unstable_mode_moves_most": "Cl", "its_anions": [{"atom": "Cl", "its_metals_(and_how_many_O_each_has)": "Zn at 2.35 Å (4 O), In at 2.56 Å (4 O), In at 2.87 Å (4 O)", "Bader_charge_e": -0.67}], "atoms_within_3.5_Å_of_the_moving_Cl_xyz": "Cl 0.00 0.00 0.00; Zn 0.03 -2.00 1.24; In 0.24 1.39 -2.14; O -0.59 -0.36 2.70; O -1.02 2.52 0.76; O 2.26 0.76 -1.55; O -0.84 -2.65 -0.62; In -1.24 -1.33 -2.21; O -1.78 1.33 -1.97; Zn 2.78 1.35 0.25; Zn 1.49 0.02 2.73; O 1.70 -1.91 2.16; O 0.36 -0.38 -3.35; In -1.14 1.79 2.77", "imaginary_wavenumber_cm⁻¹": 141}, "end": {"it_is": "a chloride ion", "its_anions": [{"atom": "Cl", "its_metals_(and_how_many_O_each_has)": "Zn at 2.40 Å (4 O), Zn at 2.54 Å (4 O), In at 2.55 Å (4 O), Zn at 2.68 Å (5 O)", "Bader_charge_e": -0.65}]}, "end_over_the_start_eV": {"r²SCAN": 1.68, "HSE06": 1.61, "DD-PBE0": 1.61, "HISS": 1.65, "HSE06, relaxed": 1.63}, "barrier_eV": {"r²SCAN": 2.13, "HSE06": 2.14, "DD-PBE0": 2.14, "HISS": 2.22, "HSE06, relaxed": 2.14}, "barrier's_range_across_methods": {"eV": 0.08, "percent_of_their_mean": 4}, "zero-point_change_eV": 0.0, "rates": {"100 °C": {"prefactor_THz": 6.7, "log10_of_the_rate_per_second": {"r²SCAN": -16.0, "HSE06": -16.0, "DD-PBE0": -16.0, "HISS": -17.1, "HSE06, relaxed": -16.1}, "range_in_decades": 1.1}, "250 °C": {"prefactor_THz": 7.1, "log10_of_the_rate_per_second": {"r²SCAN": -7.7, "HSE06": -7.7, "DD-PBE0": -7.7, "HISS": -8.5, "HSE06, relaxed": -7.8}, "range_in_decades": 0.8}, "400 °C": {"prefactor_THz": 7.3, "log10_of_the_rate_per_second": {"r²SCAN": -3.1, "HSE06": -3.1, "DD-PBE0": -3.1, "HISS": -3.7, "HSE06, relaxed": -3.2}, "range_in_decades": 0.6}}}], "barriers_of_the_other_hops_that_were_found,_in_r²SCAN_at_the_lower_cutoff_eV": [2.38, 2.65, 2.94], "notes": ["While its hops were searched, it settled 0.31 eV under the first search's lowest form, in r²SCAN, and they start from there."]}], "note_on_the_runs": "A run of rough relaxations has up to four, with the time of all and the steps of the longest.", "run_times": ["rough r²SCAN relaxations of a search, in our DFT code, 15 runs (162 atoms): 260 to 1,985 s each on 4 vCPUs (AMD EPYC, Intel Xeon).", "rough r²SCAN bands, with their saddles and descents, in our DFT code, 30 runs (162 atoms): 171 to 5,486 s each on 4 vCPUs (AMD EPYC, Intel Xeon).", "r²SCAN saddle search and single point, in our DFT code (162 atoms): 307 s on 8 vCPUs (Intel Xeon).", "single points in HSE06, DD-PBE0, HISS, with the search for lower states, in our DFT code, 2 runs (162 atoms): 665 to 762 s each on 16 vCPUs (AMD EPYC).", "HSE06 saddle search and single point, in our DFT code (162 atoms): 781 s on 16 vCPUs (AMD EPYC).", "r²SCAN relaxation and single point, in our DFT code (162 atoms): 258 s on 8 vCPUs (Intel Xeon).", "HSE06 relaxation and single point, in our DFT code (162 atoms): 374 s on 16 vCPUs (AMD EPYC).", "the whole cell's rough r²SCAN force constants, by finite differences, in our DFT code, 2 runs (162 atoms): 11,876 to 25,839 s each on 4 vCPUs (AMD EPYC, Intel Xeon)."]}